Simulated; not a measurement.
{"series": "Adsorption of WF6 on amorphous Al₂O₃", "what_changes": "how the surface is ended", "about": "These values are gathered from the members' own records, and the series may have further members that aren't given here. A pair of members is compared in the methods that have both. The methods disagree on it if two put it in opposite orders, each by more than any stated margin, and it's otherwise too close to tell if one is within that margin. Signs are counted likewise. A percentage is null where the mean size is within the margin. Agreement between methods doesn't show that they're right.", "quantities": [{"quantity": "adsorption energy, in eV", "methods_and_checks": ["Plane-wave PAW DFT, with one adsorbate in a periodic slab's cell. A learned potential proposed the poses, r²SCAN+rVV10 relaxed the best, and the other functionals took its lowest structure, which they relaxed again on metals and left as it was elsewhere, so another form may be lower in them. Each value is for the lowest structure found in which the adsorbate stays whole, counted from the clean slab and the free adsorbate, and is negative for binding. A member that reacted in every start, or in effect in its lowest structure, is missing. Reactions weren't searched for and no barrier was calculated, so a member with no remark on a lower product may be only metastable too. Members can also differ in their cell, as each one's coverage shows, and unlike surfaces in their slab's thickness and in how fully they're ended."], "members": [{"member": "bare amorphous Al₂O₃", "note": "0.9 per nm²; W bonded to the surface's O at 1.92 Å, with 1 W–F bond much stretched; the search also met a lower product of a reaction, at -3.31 eV in r²SCAN+rVV10; its class is unchecked against measurements; its own record has a doubt. ", "r²SCAN+rVV10": -2.5, "rev-vdW-DF2": -2.04, "RPBE-D3": -1.71, "HSE06-D3": -2.42, "ωB97M-V": -2.41}, {"member": "amorphous Al₂O₃ with 7.2 F per nm²", "note": "0.9 per nm²; W bonded to the surface's O at 1.89 Å, with 1 Al–O and 1 Al–F bonds of the slab opened; counted from a metastable form of the clean slab; its class is unchecked against measurements", "r²SCAN+rVV10": -2.09, "rev-vdW-DF2": -1.54, "RPBE-D3": -1.23, "HSE06-D3": -1.94, "ωB97M-V": -2.0}, {"member": "amorphous Al₂O₃ with 7.2 OH per nm²", "note": "0.9 per nm²; W bonded to the surface's O at 1.77 Å, hydrogen-bonded, with 1 Al–O and 2 O–H bonds of the slab opened, reaching below the outermost atoms; counted from a metastable form of the clean slab; its class is unchecked against measurements", "r²SCAN+rVV10": -1.97, "rev-vdW-DF2": -1.42, "RPBE-D3": -1.11, "HSE06-D3": -1.86, "ωB97M-V": -2.02}], "agreement": {"margin": 0.05, "all methods": {"on_each_member's_sign": {"agree": 3, "disagree": 0}, "on_each_pair's_order": {"agree": 2, "disagree": 0, "too_close_to_tell": 1}}, "rev-vdW-DF2 against r²SCAN+rVV10": {"on_each_member's_sign": {"agree": 3, "disagree": 0}, "on_each_pair's_order": {"agree": 3, "disagree": 0}, "mean_difference": 0.52, "mean_absolute_difference_as_percent_of_the_mean_size": 23.8, "mean_absolute_difference_in_changes_between_members_as_percent_of_their_mean_size": 17.0}, "RPBE-D3 against r²SCAN+rVV10": {"on_each_member's_sign": {"agree": 3, "disagree": 0}, "on_each_pair's_order": {"agree": 3, "disagree": 0}, "mean_difference": 0.837, "mean_absolute_difference_as_percent_of_the_mean_size": 38.3, "mean_absolute_difference_in_changes_between_members_as_percent_of_their_mean_size": 13.2}, "HSE06-D3 against r²SCAN+rVV10": {"on_each_member's_sign": {"agree": 3, "disagree": 0}, "on_each_pair's_order": {"agree": 3, "disagree": 0}, "mean_difference": 0.113, "mean_absolute_difference_as_percent_of_the_mean_size": 5.2, "mean_absolute_difference_in_changes_between_members_as_percent_of_their_mean_size": 13.2}, "ωB97M-V against r²SCAN+rVV10": {"on_each_member's_sign": {"agree": 3, "disagree": 0}, "on_each_pair's_order": {"agree": 2, "disagree": 0, "too_close_to_tell": 1}, "mean_difference": 0.0433, "mean_absolute_difference_as_percent_of_the_mean_size": 3.5, "mean_absolute_difference_in_changes_between_members_as_percent_of_their_mean_size": 26.4}}}]}